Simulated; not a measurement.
{"series": "Nb clusters on TiN(111), with a full layer of O in the places of the next N", "what_changes": "the number of atoms", "about": "These values are gathered from the members' own records, and the series may have further members that aren't given here. A pair of members is compared in the methods that have both. The methods disagree on it if two put it in opposite orders, each by more than any stated margin, and it's otherwise too close to tell if one is within that margin. Signs are counted likewise. A percentage is null where the mean size is within the margin. Agreement between methods doesn't show that they're right.", "quantities": [{"quantity": "heaped less flat, for the whole cluster (positive if flat is lower), in eV", "methods_and_checks": ["Slab DFT in our DFT code, on the lowest flat and heaped clusters that a search with learned potentials and DFT found. Each semilocal method relaxed those, and any hybrid's or VASP's values are single points. A positive binding is a gain. One that breaks or much stretches a bond of the slab counts as reacted, and is used only where no other was found, or where most clusters react. A cluster is heaped if an atom sits on top of others, or stands over 1.2 Å above one and clearly further from the slab, so an upright one counts. Any other is called flat, and can be tilted, puckered or even three-dimensional. Either may be a saddle. This method missed our own marks against measurements. In r²SCAN+rVV10, dimers' binding on metals had a median error of 47% (0.09 eV; always guessing the measured median gives 34%), too strong in 6 of 14, with the right sign in 10 of 11 changes over 0.1 eV. Lone atoms' binding, nearly all on metals, had a median error of 26% (0.53 eV; always guessing the measured median gives 15%), too strong in 21 of 26, with the right sign in 48 of 62 changes over 0.1 eV. Whether the flat cluster of six is the lower gave the observed wetting in 50 of 59 pairs, and wrongly said 'wets' in 9 and 'does not wet' in 0, while guessing that metals alone are wetted gets 50. No nitride, silica or passivated face was among these. The search can miss a form's lowest cluster, and the slab, its mesh or a sheet's cell can be too small. A search of twice the effort from another seed, on 25 random pairs whose surface mostly stays intact, ended over 0.1 eV lower for 8 of 129 structures and as much higher for 1 (by at most 1.2 eV, or 11% of that one's binding against free atoms). It found 6 forms that the first hadn't, and missed 3. With a denser mesh (and a metal one layer thicker) or a wider sheet, the binding per atom of 12 clusters of four against free atoms moved by at most 0.09 eV (2%). Heaped less flat moved by at most 0.11 eV (10% of its mean size), but for one case whose new search missed the lowest heap, by 2.0 eV."], "members": [{"member": "3 atoms", "note": "A reacted structure lies 1.5 eV lower in r²SCAN+rVV10. Its own record lists doubts.", "r²SCAN+rVV10": 1.02, "PBEsol": 1.57}, {"member": "4 atoms", "note": "Its flat form's atoms differ in height by 0.9 Å, so that form isn't a level layer. A reacted structure lies 1.7 eV lower in r²SCAN+rVV10. Its own record lists doubts.", "r²SCAN+rVV10": -0.8, "RPBE": -1.18, "PBEsol": -1.14}, {"member": "5 atoms", "note": "Its flat form's atoms differ in height by 0.9 Å, so that form isn't a level layer. Its own record lists doubts.", "r²SCAN+rVV10": -0.74, "PBEsol": -0.88}, {"member": "6 atoms", "note": "Its own record lists doubts.", "r²SCAN+rVV10": -1.38, "RPBE": -1.73, "PBEsol": -2.09}], "agreement": {"margin": 0.05, "all methods": {"on_each_member's_sign": {"agree": 4, "disagree": 0}, "on_each_pair's_order": {"agree": 6, "disagree": 0}}, "PBEsol against r²SCAN+rVV10": {"on_each_member's_sign": {"agree": 4, "disagree": 0}, "on_each_pair's_order": {"agree": 6, "disagree": 0}, "mean_difference": -0.16, "mean_absolute_difference_as_percent_of_the_mean_size": 44.2, "mean_absolute_difference_in_changes_between_members_as_percent_of_their_mean_size": 54.8}, "RPBE against r²SCAN+rVV10": {"on_each_member's_sign": {"agree": 2, "disagree": 0}, "on_each_pair's_order": {"agree": 1, "disagree": 0}, "mean_difference": -0.365, "mean_absolute_difference_as_percent_of_the_mean_size": 33.5, "mean_absolute_difference_in_changes_between_members_as_percent_of_their_mean_size": 5.2}}}, {"quantity": "energy per atom over the bulk metal, in eV", "methods_and_checks": ["Slab DFT in our DFT code, on the lowest flat and heaped clusters that a search with learned potentials and DFT found. Each semilocal method relaxed those, and any hybrid's or VASP's values are single points. A positive binding is a gain. One that breaks or much stretches a bond of the slab counts as reacted, and is used only where no other was found, or where most clusters react. A cluster is heaped if an atom sits on top of others, or stands over 1.2 Å above one and clearly further from the slab, so an upright one counts. Any other is called flat, and can be tilted, puckered or even three-dimensional. Either may be a saddle. This method missed our own marks against measurements. In r²SCAN+rVV10, dimers' binding on metals had a median error of 47% (0.09 eV; always guessing the measured median gives 34%), too strong in 6 of 14, with the right sign in 10 of 11 changes over 0.1 eV. Lone atoms' binding, nearly all on metals, had a median error of 26% (0.53 eV; always guessing the measured median gives 15%), too strong in 21 of 26, with the right sign in 48 of 62 changes over 0.1 eV. Whether the flat cluster of six is the lower gave the observed wetting in 50 of 59 pairs, and wrongly said 'wets' in 9 and 'does not wet' in 0, while guessing that metals alone are wetted gets 50. No nitride, silica or passivated face was among these. The search can miss a form's lowest cluster, and the slab, its mesh or a sheet's cell can be too small. A search of twice the effort from another seed, on 25 random pairs whose surface mostly stays intact, ended over 0.1 eV lower for 8 of 129 structures and as much higher for 1 (by at most 1.2 eV, or 11% of that one's binding against free atoms). It found 6 forms that the first hadn't, and missed 3. With a denser mesh (and a metal one layer thicker) or a wider sheet, the binding per atom of 12 clusters of four against free atoms moved by at most 0.09 eV (2%). Heaped less flat moved by at most 0.11 eV (10% of its mean size), but for one case whose new search missed the lowest heap, by 2.0 eV."], "members": [{"member": "3 atoms", "note": "A reacted structure lies 1.5 eV lower in r²SCAN+rVV10. Its own record lists doubts.", "r²SCAN+rVV10": 1.99, "PBEsol": 1.8}, {"member": "4 atoms", "note": "Its flat form's atoms differ in height by 0.9 Å, so that form isn't a level layer. A reacted structure lies 1.7 eV lower in r²SCAN+rVV10. Its own record lists doubts.", "r²SCAN+rVV10": 1.89, "RPBE": 1.78, "PBEsol": 1.79}, {"member": "5 atoms", "note": "Its flat form's atoms differ in height by 0.9 Å, so that form isn't a level layer. Its own record lists doubts.", "r²SCAN+rVV10": 1.9, "PBEsol": 1.88}, {"member": "6 atoms", "note": "Its own record lists doubts.", "r²SCAN+rVV10": 1.76, "RPBE": 1.66, "PBEsol": 1.72}], "agreement": {"margin": 0.04, "all methods": {"on_each_member's_sign": {"agree": 4, "disagree": 0}, "on_each_pair's_order": {"agree": 3, "disagree": 1, "too_close_to_tell": 2}}, "PBEsol against r²SCAN+rVV10": {"on_each_member's_sign": {"agree": 4, "disagree": 0}, "on_each_pair's_order": {"agree": 3, "disagree": 1, "too_close_to_tell": 2}, "mean_difference": -0.0875, "mean_absolute_difference_as_percent_of_the_mean_size": 4.6, "mean_absolute_difference_in_changes_between_members_as_percent_of_their_mean_size": 81.4}, "RPBE against r²SCAN+rVV10": {"on_each_member's_sign": {"agree": 2, "disagree": 0}, "on_each_pair's_order": {"agree": 1, "disagree": 0}, "mean_difference": -0.105, "mean_absolute_difference_as_percent_of_the_mean_size": 5.8, "mean_absolute_difference_in_changes_between_members_as_percent_of_their_mean_size": 7.7}}}, {"quantity": "binding of the last atom, against a lone adatom, in eV", "methods_and_checks": ["Slab DFT in our DFT code, on the lowest flat and heaped clusters that a search with learned potentials and DFT found. Each semilocal method relaxed those, and any hybrid's or VASP's values are single points. A positive binding is a gain. One that breaks or much stretches a bond of the slab counts as reacted, and is used only where no other was found, or where most clusters react. A cluster is heaped if an atom sits on top of others, or stands over 1.2 Å above one and clearly further from the slab, so an upright one counts. Any other is called flat, and can be tilted, puckered or even three-dimensional. Either may be a saddle. This method missed our own marks against measurements. In r²SCAN+rVV10, dimers' binding on metals had a median error of 47% (0.09 eV; always guessing the measured median gives 34%), too strong in 6 of 14, with the right sign in 10 of 11 changes over 0.1 eV. Lone atoms' binding, nearly all on metals, had a median error of 26% (0.53 eV; always guessing the measured median gives 15%), too strong in 21 of 26, with the right sign in 48 of 62 changes over 0.1 eV. Whether the flat cluster of six is the lower gave the observed wetting in 50 of 59 pairs, and wrongly said 'wets' in 9 and 'does not wet' in 0, while guessing that metals alone are wetted gets 50. No nitride, silica or passivated face was among these. The search can miss a form's lowest cluster, and the slab, its mesh or a sheet's cell can be too small. A search of twice the effort from another seed, on 25 random pairs whose surface mostly stays intact, ended over 0.1 eV lower for 8 of 129 structures and as much higher for 1 (by at most 1.2 eV, or 11% of that one's binding against free atoms). It found 6 forms that the first hadn't, and missed 3. With a denser mesh (and a metal one layer thicker) or a wider sheet, the binding per atom of 12 clusters of four against free atoms moved by at most 0.09 eV (2%). Heaped less flat moved by at most 0.11 eV (10% of its mean size), but for one case whose new search missed the lowest heap, by 2.0 eV."], "members": [{"member": "4 atoms", "note": "Its flat form's atoms differ in height by 0.9 Å, so that form isn't a level layer. A reacted structure lies 1.7 eV lower in r²SCAN+rVV10. Its own record lists doubts.", "r²SCAN+rVV10": 0.2, "PBEsol": -0.14}, {"member": "5 atoms", "note": "Its flat form's atoms differ in height by 0.9 Å, so that form isn't a level layer. Its own record lists doubts.", "r²SCAN+rVV10": -0.11, "PBEsol": -0.63}, {"member": "6 atoms", "note": "Its own record lists doubts.", "r²SCAN+rVV10": 0.74, "PBEsol": 0.65}], "agreement": {"margin": 0.05, "PBEsol against r²SCAN+rVV10": {"on_each_member's_sign": {"agree": 2, "disagree": 1}, "on_each_pair's_order": {"agree": 3, "disagree": 0}, "mean_difference": -0.317, "mean_absolute_difference_as_percent_of_the_mean_size": 90.5, "mean_absolute_difference_in_changes_between_members_as_percent_of_their_mean_size": 50.6}}}]}